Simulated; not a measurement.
{"material": "P4₂/mnm MgSb₂O₆(100) on Cmce KO(010)", "family": "junctions of semiconductors and insulators", "design": {"substrate": "KO", "film": "MgSb2O6", "fit": 1}, "method": "One abrupt interface between two stoichiometric slabs in vacuum, at 0 K, with the film strained to the substrate. Indices are on the axes of each space group's standard setting. Each crystal was relaxed beforehand in r²SCAN+rVV10 in VASP. The learned potential PET-MAD ranked its faces and endings, and with D3 chose the arrangement, and but for magnetic metals and some other magnets set the film's thinning and inner displacements and each slab's far face, which DFT holds as they are. r²SCAN+rVV10 in our DFT code (PAW, 480 eV, dipole correction) relaxed up to 6 Å on each side of the interface, and the same atoms of each slab alone, for up to three pairs of endings. The values are those of the pair with the highest work of separation less the cost of its two cuts, which is the potential's less what the bare slabs gain in DFT. Band edges are those of the unstrained bulk crystals in HSE06, plus any spin–orbit shift from r²SCAN in VASP, lined up by the atoms' potentials in each slab's middle, and followed to the interface along any field there.", "check_against_measurements": {"summary": "The valence offsets were compared with published measurements on 103 pairs, whatever face was measured, and the conduction offsets on 40, many of them derived from measured gaps. They were 0.91 and 0.93 eV off (root mean square). Half of the valence offsets were within 0.38 eV, but 19 missed by over 1 eV, and the worst by 3.9 eV. Sorted afterwards, those with a face that is said to be made neutral by a partly filled plane, or with a warning of a field, did no better than predicting no change, and those with a gap of over 6 eV were about 1.2 eV off. The work and the dipole are unchecked. About a fifth of the library was added after this comparison: most of its magnets, ordered alloys and semimetals, every crystal of over 24 atoms, and those with Pr, Nd or a noble gas.", "properties": {"valence offset": {"bar": "missed, with a mean error in a change of 0.92 eV, against a bar of 0.35 and 1.76 for predicting no change", "least_change_taken_as_resolved": "0.95 eV"}, "conduction offset": {"bar": "missed, with a mean error in a change of 0.70 eV, against a bar of 0.35 and 1.42 for predicting no change", "least_change_taken_as_resolved": "0.95 eV"}}}, "warnings": ["Nothing tests how far the two crystals would react in time, or whether this interface could be grown. Other faces, endings or oxygen contents can give very different values."], "caution": "Some of these results are doubtful; see the notes after them.", "substrate": {"formula": "KO", "space_group": "Cmce", "lattice_lengths_A": [6.664, 6.911, 6.423], "face": "(010)", "cells_in_the_ending": 1, "outer_planes_before_relaxing": "K₂, O₂ at 0.5 Å, O₂ at 1.7 Å, K₂ at 2.2 Å", "on_the_relaxed_bare_face": "each element's outermost atom lies at a depth of 0.0 Å for K and 0.3 Å for O", "hse06_gap_eV": 4.24, "r2scan_rvv10_gap_without_spin_orbit_coupling_eV": 2.93, "spin_orbit_coupling_included": false, "bare_ionisation_energy_eV": 3.51, "bare_electron_affinity_eV": -0.72}, "film": {"formula": "MgSb2O6", "space_group": "P4_2/mnm", "lattice_lengths_A": [4.65, 4.65, 9.254], "face": "(100)", "cells_in_the_ending": 1, "outer_planes_before_relaxing": "O₃, MgSb₂ at 0.9 Å, O₃ at 1.8 Å, O₃ at 2.3 Å", "on_the_relaxed_bare_face": "each element's outermost atom lies at a depth of 0.0 Å for O, 1.0 Å for Mg and 1.1 Å for Sb", "note": "The lattice lengths are the unstrained crystal's, and the bare levels the strained film's.", "hse06_gap_eV": 3.27, "r2scan_rvv10_gap_without_spin_orbit_coupling_eV": 2.16, "spin_orbit_coupling_included": true, "bare_ionisation_energy_eV": 9.49, "bare_electron_affinity_eV": 6.22}, "fit": "2 cells of MgSb₂O₆(100) on 2 of KO(010), with [010] along [101], in 85.6 Å² and 240 atoms; the film is strained by +1.6% and −2.1% in the plane and +0.4% along its normal", "values": {"valence_offset_eV": -2.06, "conduction_offset_eV": -3.02, "work_of_separation_J_per_m2": 0.69, "shortest_distance_across_A": 2.51, "interface_dipole_eV": 3.92, "alignment": "staggered (type II), with the lower conduction edge in MgSb₂O₆ and the higher valence edge in KO"}, "standard_errors": {}, "definitions": {"valence_offset_eV": "The film's valence edge less the substrate's.", "conduction_offset_eV": "The film's conduction edge less the substrate's.", "work_of_separation_J_per_m2": "The energy to part the interface into two relaxed slabs, with the film still strained.", "shortest_distance_across_A": "The shortest distance between an atom of the substrate and one of the film.", "interface_dipole_eV": "How far joining raises the film's levels against the substrate's, from where a common vacuum level puts them."}, "search": ["the learned potential PET-MAD, with D3's dispersion, relaxed 32 placings, and has a work of separation of 0.91 J/m² for this one", "KO ends, before relaxing and in one cell of its face, in K₂, O₂ at 0.5 Å, O₂ at 1.7 Å, K₂ at 2.2 Å", "MgSb₂O₆ ends, before relaxing and in one cell of its face, in O₃, MgSb₂ at 0.9 Å, O₃ at 1.8 Å, O₃ at 2.3 Å"], "other_endings": [], "bonding": "shortest distance across 2.51 Å (O–K, the film's atom first); contacts within 1.17 times their covalent radii and 0.7 Å of both atoms' shortest: O–K 9.3 per nm² at 2.51–2.88 Å", "structure": {"cell_A": [[6.424, 6.664, 0.0], [-6.424, 6.664, 0.0], [0.0, 0.0, 53.76]], "symbols": "K K O O O O K K K K O O O O K K K K O O O O K K K K O O O O K K K K O O O O K K K K O O O O K K K K O O O O K K K K O O O O K K K K O O O O K K K K O O O O K K K K O O O O K K K K O O O O K K O O O Mg Sb Sb O O O O O O Mg Sb Sb O O O O O O Mg Sb Sb O O O O O O Mg Sb Sb O O O O O O Mg Sb Sb O O O O O O Mg Sb Sb O O O O O O Mg Sb Sb O O O O O O Mg Sb Sb O O O O O O Mg Sb Sb O O O O O O Mg Sb Sb O O O O O O Mg Sb Sb O O O O O O Mg Sb Sb O O O O O O Mg Sb Sb O O O O O O Mg Sb Sb O O O O O O Mg Sb Sb O O O O O O Mg Sb Sb O O O", "substrate_atoms": 96, "positions_from_the_learned_potential_A": [[-1.61, 8.34, 6.94], [4.81, 5.01, 6.95], [-6.12, 6.67, 7.31], [2.9, 3.34, 7.3], [-0.54, 6.67, 8.57], [-2.68, 10.0, 8.56], [1.61, 5.01, 8.9], [1.6, 1.67, 8.9], [4.82, 5.0, 10.32], [-1.61, 8.34, 10.32], [0.44, 3.33, 10.73], [-3.66, 6.66, 10.73], [-0.44, 10.0, 11.95], [-2.77, 6.66, 11.95], [1.61, 1.67, 12.44], [1.61, 5.0, 12.44], [-1.61, 8.33, 13.69], [-1.61, 11.66, 13.69], [-5.98, 6.66, 14.18], [2.77, 3.33, 14.18], [-0.44, 6.66, 15.4], [-2.77, 10.0, 15.4], [1.61, 5.0, 15.89], [1.61, 1.67, 15.89], [-1.61, 11.66, 17.15], [-1.61, 8.33, 17.15], [0.44, 3.33, 17.63], [-3.66, 6.66, 17.63], [-0.44, 10.0, 18.86], [-2.77, 6.66, 18.86], [1.61, 1.67, 19.35], [1.61, 5.0, 19.35], [-1.61, 8.33, 20.6], [-1.61, 11.66, 20.6], [-5.98, 6.66, 21.09], [2.77, 3.33, 21.09], [-0.45, 6.65, 22.29], [-2.75, 10.01, 22.29], [1.63, 5.01, 22.78], [1.59, 1.7, 22.79], [4.7, 4.89, 24.28], [-1.46, 8.29, 24.15], [0.53, 3.43, 24.47], [-3.66, 6.79, 24.4], [-0.18, 9.96, 25.65], [-2.82, 6.66, 25.61], [-4.32, 8.74, 26.34], [0.79, 5.6, 26.02], [-1.61, 1.67, 6.94], [-1.61, 5.01, 6.95], [0.31, 6.67, 7.31], [2.9, 10.0, 7.3], [5.89, 6.67, 8.57], [-2.68, 3.33, 8.56], [-4.82, 5.01, 8.9], [1.6, 8.33, 8.9], [-1.6, 5.0, 10.32], [4.81, 8.34, 10.32], [0.44, 10.0, 10.73], [2.77, 6.66, 10.73], [-0.44, 3.33, 11.95], [3.66, 6.66, 11.95], [1.61, 8.33, 12.44], [1.61, 11.66, 12.44], [4.82, 8.33, 13.69], [-1.61, 5.0, 13.69], [0.44, 6.66, 14.18], [2.77, 10.0, 14.18], [5.98, 6.66, 15.4], [-2.77, 3.33, 15.4], [1.61, 11.66, 15.89], [1.61, 8.33, 15.89], [-1.61, 5.0, 17.15], [4.82, 8.33, 17.15], [0.44, 10.0, 17.63], [2.77, 6.66, 17.63], [-0.44, 3.33, 18.86], [3.66, 6.66, 18.86], [1.61, 8.33, 19.35], [1.61, 11.66, 19.35], [4.82, 8.33, 20.6], [-1.61, 5.0, 20.6], [0.44, 6.66, 21.09], [2.77, 10.0, 21.09], [5.97, 6.67, 22.29], [-2.75, 3.34, 22.28], [-4.8, 5.04, 22.74], [1.62, 8.35, 22.76], [-1.72, 4.85, 24.13], [4.93, 8.15, 24.36], [0.59, 10.09, 24.41], [2.61, 6.83, 24.46], [-0.24, 3.25, 25.71], [3.27, 6.5, 25.72], [2.01, 8.71, 26.4], [-4.94, 5.24, 26.11], [1.36, 2.41, 46.82], [-0.95, 4.81, 46.81], [-3.17, 6.79, 46.68], [0.61, 4.0, 45.85], [-1.56, 6.18, 45.71], [-3.71, 8.44, 45.7], [-1.85, 8.09, 44.99], [0.26, 5.96, 44.88], [2.49, 3.63, 44.87], [-4.57, 7.52, 44.21], [-2.42, 5.27, 44.22], [-0.29, 3.04, 44.26], [-0.99, 9.02, 43.34], [3.31, 4.6, 43.37], [1.18, 6.84, 43.37], [1.6, 5.08, 42.5], [-0.54, 7.22, 42.47], [-2.73, 9.52, 42.46], [1.07, 2.23, 41.93], [-1.11, 4.52, 41.94], [-3.22, 6.74, 41.9], [0.63, 4.04, 41.02], [-1.51, 6.25, 41.02], [-3.65, 8.49, 41.02], [-1.96, 7.99, 40.13], [0.18, 5.84, 40.1], [2.36, 3.54, 40.09], [-4.64, 7.5, 39.61], [-2.45, 5.21, 39.62], [-0.35, 2.99, 39.58], [-0.97, 9.04, 38.69], [3.31, 4.58, 38.69], [1.17, 6.83, 38.69], [1.61, 5.09, 37.79], [-0.52, 7.24, 37.76], [-2.71, 9.54, 37.75], [1.09, 2.24, 37.28], [-1.1, 4.54, 37.28], [-3.2, 6.75, 37.25], [0.63, 4.04, 36.35], [-1.51, 6.25, 36.35], [-3.65, 8.49, 36.35], [-1.96, 7.99, 35.45], [0.18, 5.84, 35.43], [2.36, 3.54, 35.42], [-4.64, 7.5, 34.94], [-2.45, 5.21, 34.95], [-0.35, 2.99, 34.91], [-0.97, 9.04, 34.02], [3.31, 4.58, 34.02], [1.17, 6.83, 34.02], [1.61, 5.09, 33.1], [-0.53, 7.24, 33.06], [-2.7, 9.52, 33.06], [1.06, 2.22, 32.54], [-1.14, 4.51, 32.53], [-3.23, 6.73, 32.5], [0.62, 4.02, 31.71], [-1.51, 6.26, 31.67], [-3.63, 8.5, 31.68], [-1.92, 8.01, 30.72], [0.22, 5.84, 30.77], [2.39, 3.58, 30.78], [-4.58, 7.64, 30.16], [-2.34, 5.32, 30.11], [-0.27, 3.12, 30.02], [-0.99, 8.97, 29.16], [3.29, 4.49, 29.34], [1.16, 6.78, 29.39], [1.66, 5.09, 28.4], [0.01, 7.47, 28.06], [-2.59, 9.77, 28.18], [4.58, 5.74, 46.82], [2.26, 8.15, 46.81], [0.04, 10.12, 46.68], [3.82, 7.34, 45.85], [1.65, 9.51, 45.71], [-0.5, 11.77, 45.7], [1.36, 11.42, 44.99], [3.47, 9.3, 44.88], [5.7, 6.96, 44.87], [-1.36, 10.86, 44.21], [0.79, 8.6, 44.22], [2.92, 6.38, 44.26], [-4.2, 5.69, 43.34], [0.1, 1.26, 43.37], [-2.03, 3.5, 43.37], [-1.61, 1.75, 42.5], [2.67, 10.55, 42.47], [-5.95, 6.19, 42.46], [4.28, 5.56, 41.93], [2.1, 7.86, 41.94], [-0.01, 10.07, 41.9], [3.84, 7.37, 41.02], [1.7, 9.58, 41.02], [-0.44, 11.83, 41.02], [1.25, 11.32, 40.13], [3.39, 9.17, 40.1], [5.58, 6.87, 40.09], [-1.43, 10.84, 39.61], [0.76, 8.54, 39.62], [2.86, 6.32, 39.58], [-4.19, 5.71, 38.69], [0.1, 1.25, 38.69], [-2.05, 3.5, 38.69], [-1.6, 1.76, 37.79], [-3.73, 3.91, 37.76], [-5.92, 6.21, 37.75], [4.3, 5.57, 37.28], [2.11, 7.87, 37.28], [0.01, 10.08, 37.25], [3.84, 7.37, 36.35], [1.7, 9.58, 36.35], [-0.44, 11.83, 36.35], [1.25, 11.32, 35.45], [3.39, 9.17, 35.43], [5.58, 6.87, 35.42], [-1.43, 10.84, 34.94], [0.76, 8.54, 34.95], [2.86, 6.32, 34.91], [-4.19, 5.71, 34.02], [0.1, 1.25, 34.02], [-2.05, 3.5, 34.02], [-1.6, 1.76, 33.1], [-3.74, 3.91, 33.07], [-5.92, 6.2, 33.05], [4.27, 5.53, 32.52], [2.08, 7.84, 32.54], [-0.02, 10.07, 32.51], [3.85, 7.36, 31.71], [1.7, 9.59, 31.68], [-0.42, 11.82, 31.66], [1.3, 11.36, 30.75], [3.43, 9.19, 30.76], [5.59, 6.9, 30.72], [-1.31, 10.93, 30.1], [0.86, 8.62, 30.16], [3.0, 6.41, 30.04], [-4.2, 5.75, 29.3], [0.02, 1.25, 29.32], [-2.14, 3.48, 29.31], [-1.6, 1.84, 28.32], [-3.53, 4.1, 28.18], [-5.65, 6.69, 28.09]], "relaxed_positions_A": [[-1.61, 8.34, 6.94], [4.81, 5.01, 6.95], [-6.12, 6.67, 7.31], [2.9, 3.34, 7.3], [-0.54, 6.67, 8.57], [-2.68, 10.0, 8.56], [1.61, 5.01, 8.9], [1.6, 1.67, 8.9], [4.82, 5.0, 10.32], [-1.61, 8.34, 10.32], [0.44, 3.33, 10.73], [-3.66, 6.66, 10.73], [-0.44, 10.0, 11.95], [-2.77, 6.66, 11.95], [1.61, 1.67, 12.44], [1.61, 5.0, 12.44], [-1.61, 8.33, 13.69], [-1.61, 11.66, 13.69], [-5.98, 6.66, 14.18], [2.77, 3.33, 14.18], [-0.44, 6.66, 15.4], [-2.77, 10.0, 15.4], [1.61, 5.0, 15.89], [1.61, 1.67, 15.89], [-1.61, 11.66, 17.15], [-1.61, 8.33, 17.15], [0.44, 3.33, 17.63], [-3.66, 6.66, 17.63], [-0.44, 10.0, 18.86], [-2.77, 6.66, 18.86], [1.61, 1.67, 19.35], [1.61, 5.0, 19.35], [-1.61, 8.33, 20.6], [-1.61, 11.66, 20.6], [-5.98, 6.66, 21.09], [2.77, 3.33, 21.09], [-0.45, 6.65, 22.3], [-2.77, 10.01, 22.3], [1.62, 5.02, 22.75], [1.59, 1.7, 22.77], [4.69, 4.92, 24.23], [-1.49, 8.31, 24.11], [0.53, 3.46, 24.47], [-3.65, 6.8, 24.42], [-0.22, 9.98, 25.63], [-2.82, 6.66, 25.59], [-4.33, 8.72, 26.43], [0.69, 5.62, 26.09], [-1.61, 1.67, 6.94], [-1.61, 5.01, 6.95], [0.31, 6.67, 7.31], [2.9, 10.0, 7.3], [5.89, 6.67, 8.57], [-2.68, 3.33, 8.56], [-4.82, 5.01, 8.9], [1.6, 8.33, 8.9], [-1.6, 5.0, 10.32], [4.81, 8.34, 10.32], [0.44, 10.0, 10.73], [2.77, 6.66, 10.73], [-0.44, 3.33, 11.95], [3.66, 6.66, 11.95], [1.61, 8.33, 12.44], [1.61, 11.66, 12.44], [4.82, 8.33, 13.69], [-1.61, 5.0, 13.69], [0.44, 6.66, 14.18], [2.77, 10.0, 14.18], [5.98, 6.66, 15.4], [-2.77, 3.33, 15.4], [1.61, 11.66, 15.89], [1.61, 8.33, 15.89], [-1.61, 5.0, 17.15], [4.82, 8.33, 17.15], [0.44, 10.0, 17.63], [2.77, 6.66, 17.63], [-0.44, 3.33, 18.86], [3.66, 6.66, 18.86], [1.61, 8.33, 19.35], [1.61, 11.66, 19.35], [4.82, 8.33, 20.6], [-1.61, 5.0, 20.6], [0.44, 6.66, 21.09], [2.77, 10.0, 21.09], [5.98, 6.66, 22.31], [-2.77, 3.33, 22.3], [-4.8, 5.04, 22.73], [1.58, 8.37, 22.72], [-1.72, 4.88, 24.07], [4.87, 8.18, 24.26], [0.57, 10.07, 24.44], [2.56, 6.84, 24.45], [-0.25, 3.22, 25.65], [3.24, 6.54, 25.67], [2.0, 8.74, 26.48], [-4.99, 5.27, 26.16], [1.4, 2.44, 46.77], [-0.91, 4.84, 46.77], [-3.14, 6.82, 46.63], [0.64, 4.03, 45.8], [-1.53, 6.21, 45.66], [-3.68, 8.46, 45.66], [-1.82, 8.11, 44.94], [0.3, 5.99, 44.83], [2.52, 3.66, 44.83], [-4.54, 7.55, 44.17], [-2.39, 5.3, 44.17], [-0.25, 3.07, 44.21], [-0.95, 9.05, 43.3], [3.35, 4.62, 43.33], [1.22, 6.86, 43.33], [1.64, 5.11, 42.45], [-0.5, 7.24, 42.42], [-2.7, 9.55, 42.41], [1.11, 2.26, 41.89], [-1.08, 4.55, 41.89], [-3.18, 6.77, 41.85], [0.67, 4.07, 40.98], [-1.47, 6.27, 40.98], [-3.61, 8.52, 40.98], [-1.92, 8.01, 40.08], [0.21, 5.86, 40.05], [2.4, 3.56, 40.04], [-4.6, 7.53, 39.57], [-2.42, 5.23, 39.57], [-0.32, 3.02, 39.54], [-0.94, 9.06, 38.64], [3.34, 4.61, 38.64], [1.2, 6.85, 38.64], [1.65, 5.11, 37.74], [-0.48, 7.26, 37.72], [-2.67, 9.56, 37.71], [1.12, 2.27, 37.23], [-1.07, 4.56, 37.24], [-3.17, 6.78, 37.2], [0.67, 4.07, 36.31], [-1.47, 6.27, 36.31], [-3.61, 8.52, 36.31], [-1.92, 8.01, 35.41], [0.21, 5.86, 35.38], [2.4, 3.56, 35.37], [-4.6, 7.53, 34.9], [-2.42, 5.23, 34.9], [-0.32, 3.02, 34.87], [-0.94, 9.06, 33.97], [3.34, 4.61, 33.97], [1.2, 6.85, 33.97], [1.63, 5.1, 33.09], [-0.49, 7.24, 33.05], [-2.67, 9.56, 33.06], [1.12, 2.26, 32.58], [-1.1, 4.55, 32.55], [-3.17, 6.81, 32.56], [0.63, 4.01, 31.64], [-1.51, 6.28, 31.64], [-3.61, 8.52, 31.65], [-1.87, 8.08, 30.75], [0.22, 5.84, 30.75], [2.46, 3.62, 30.8], [-4.55, 7.62, 30.2], [-2.41, 5.43, 30.16], [-0.15, 3.01, 30.07], [-0.95, 9.0, 29.16], [3.32, 4.52, 29.34], [1.18, 6.78, 29.4], [1.71, 5.12, 28.39], [0.05, 7.47, 28.06], [-2.55, 9.82, 28.16], [4.61, 5.77, 46.77], [2.3, 8.17, 46.77], [0.07, 10.15, 46.63], [3.85, 7.36, 45.8], [1.69, 9.54, 45.66], [-0.47, 11.79, 45.66], [1.39, 11.44, 44.94], [3.51, 9.32, 44.83], [5.73, 6.99, 44.83], [-1.32, 10.88, 44.17], [0.83, 8.63, 44.17], [2.96, 6.4, 44.21], [-4.16, 5.71, 43.3], [0.14, 1.29, 43.33], [-1.99, 3.53, 43.33], [-1.57, 1.78, 42.45], [2.71, 10.57, 42.42], [-5.91, 6.21, 42.41], [4.32, 5.59, 41.89], [2.13, 7.88, 41.89], [0.03, 10.1, 41.85], [3.88, 7.4, 40.98], [1.74, 9.61, 40.98], [-0.4, 11.85, 40.98], [1.29, 11.35, 40.08], [3.42, 9.2, 40.05], [5.61, 6.9, 40.04], [-1.39, 10.86, 39.57], [0.8, 8.56, 39.57], [2.9, 6.35, 39.54], [-4.15, 5.73, 38.64], [0.13, 1.28, 38.64], [-2.01, 3.52, 38.64], [-1.56, 1.78, 37.74], [-3.7, 3.93, 37.72], [-5.88, 6.23, 37.71], [4.33, 5.6, 37.23], [2.15, 7.9, 37.24], [0.04, 10.11, 37.2], [3.88, 7.4, 36.31], [1.74, 9.61, 36.31], [-0.4, 11.85, 36.31], [1.29, 11.35, 35.41], [3.42, 9.2, 35.38], [5.61, 6.9, 35.37], [-1.39, 10.86, 34.9], [0.8, 8.56, 34.9], [2.9, 6.35, 34.87], [-4.15, 5.73, 33.97], [0.13, 1.28, 33.97], [-2.01, 3.52, 33.97], [-1.57, 1.78, 33.08], [-3.71, 3.93, 33.06], [-5.9, 6.21, 33.07], [4.31, 5.57, 32.53], [2.14, 7.88, 32.52], [0.06, 10.07, 32.49], [3.91, 7.45, 31.61], [1.8, 9.63, 31.59], [-0.4, 11.82, 31.67], [1.3, 11.39, 30.76], [3.49, 9.3, 30.65], [5.64, 6.87, 30.76], [-1.29, 10.95, 30.1], [0.87, 8.61, 30.16], [3.02, 6.42, 30.06], [-4.21, 5.76, 29.3], [0.03, 1.24, 29.34], [-2.06, 3.61, 29.02], [-1.61, 1.66, 28.36], [-3.79, 4.09, 28.22], [-5.58, 6.74, 28.1]], "largest_force_eV_per_A": 0.068}, "notes_on_the_results": {"warnings": ["The joined cell has next to no gap in r²SCAN, so the offsets depend on how the states there are filled."]}, "run_times": ["structure search with the learned potential PET-MAD and D3 (240 atoms): 607 s on 16 vCPUs (Intel Xeon).", "r²SCAN+rVV10 potentials and edges of a bulk crystal in our DFT code, 2 runs (8 to 18 atoms): 4 to 7 s each on 16 vCPUs (AMD EPYC).", "HSE06 band edges of a bulk crystal in our DFT code, 2 runs (8 to 18 atoms): 7 to 8 s each on 16 vCPUs (AMD EPYC).", "r²SCAN+rVV10 relaxation of a slab in our DFT code, 3 runs (96 to 240 atoms): 96 to 3,261 s each on 16 vCPUs (Intel Xeon).", "r²SCAN+rVV10 single point of a slab in our DFT code, 3 runs (96 to 240 atoms): 37 to 225 s each on 16 vCPUs (Intel Xeon)."]}